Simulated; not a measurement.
{"material": "amorphous Si₇₀Ta₂₅Al₅ oxide", "family": "silicate, aluminate and oxynitride glasses", "design": {"Al": 5, "Mg": 0, "Sr": 0, "La": 0, "Y": 0, "Sc": 0, "Ta": 25, "Ti": 0, "nitrogen": 0}, "nominal_atomic_percent": {"Si": 22.58, "Ta": 8.06, "Al": 1.61, "O": 67.74}, "method": "One small cell of this glass, which a learned potential quenched from the melt. r²SCAN in the DFT code relaxed the atoms without spin, in a cell whose volume the potential had set, and HSE06 was run on the result. A gap lies between a cell's highest filled and lowest empty levels at Γ, so tail and defect states count. The formation energy is from the elements' crystals and O₂ and N₂ molecules, with no correction. The quench is many orders of magnitude faster than any real melt's, and the glass has no hydrogen or pores, so a deposited film may be denser or lighter. This composition may crystallise or unmix when it is really melted.", "check_against_measurements": "None of these values has been checked against measurements.", "atoms_in_the_cell": {"Al": 1, "O": 55, "Si": 18, "Ta": 7}, "shows_crystalline_order": false, "formation_energy_ev_per_atom": -2.955, "r2scan_gap_ev": 4.459, "hse06_gap_ev": 5.636, "relaxation": {"converged": true, "steps": 8, "energy_change_ev": -0.146, "largest_force_left_ev_per_angstrom": 0.037}, "structure_from_the_learned_potential": {"cubic_cell_side_angstrom": 10.877, "positions_angstrom": {"Al": [[4.637, 8.404, 4.934]], "O": [[10.469, 3.153, 7.494], [5.891, 9.572, 4.776], [8.016, 7.305, 6.844], [6.151, 10.169, 9.904], [2.927, 9.559, 8.751], [3.909, 3.126, 7.006], [7.106, 9.878, 7.245], [8.433, 1.492, 7.866], [10.847, 9.93, 4.067], [5.013, 7.248, 9.954], [9.589, 9.262, 7.683], [6.423, 1.019, 5.542], [4.445, 5.252, 2.822], [8.65, 4.068, 10.618], [6.768, 2.291, 10.124], [7.756, 2.501, 1.609], [2.815, 9.161, 0.528], [8.643, 0.065, 10.094], [3.445, 0.203, 6.574], [10.868, 0.978, 8.911], [3.752, 5.178, 5.554], [9.78, 6.083, 0.905], [7.954, 5.414, 2.719], [10.427, 0.695, 6.341], [0.188, 3.779, 1.031], [8.157, 0.455, 3.044], [10.209, 7.743, 5.511], [6.235, 4.496, 4.625], [8.275, 3.087, 4.06], [1.401, 9.443, 6.62], [0.056, 4.847, 9.544], [1.704, 4.671, 7.325], [10.181, 2.014, 2.723], [5.581, 1.265, 7.906], [3.993, 2.088, 4.385], [8.49, 9.921, 5.106], [5.575, 9.12, 1.385], [8.727, 5.429, 5.179], [7.388, 7.244, 0.817], [4.217, 2.966, 1.744], [9.956, 10.021, 1.368], [3.858, 8.487, 6.473], [5.398, 6.94, 4.559], [8.89, 7.914, 2.774], [0.613, 1.183, 0.61], [7.725, 8.198, 9.248], [3.723, 0.519, 2.304], [3.512, 8.74, 3.57], [0.626, 9.235, 10.026], [3.756, 5.223, 0.209], [3.931, 5.426, 8.355], [1.869, 2.378, 2.655], [10.193, 5.786, 7.273], [2.413, 7.149, 9.776], [6.144, 4.405, 0.743]], "Si": [[4.641, 4.491, 1.385], [9.317, 6.562, 6.165], [2.941, 9.609, 7.119], [10.046, 1.593, 7.644], [0.533, 2.352, 1.737], [4.916, 5.447, 4.403], [6.986, 10.354, 5.615], [0.185, 4.6, 7.925], [7.313, 3.359, 0.338], [3.308, 4.646, 7.048], [2.175, 8.751, 9.942], [7.788, 4.635, 4.149], [8.519, 6.639, 1.808], [3.452, 2.05, 2.844], [10.123, 4.706, 0.072], [8.1, 8.637, 7.758], [8.576, 2.019, 2.891], [3.75, 6.202, 9.773]], "Ta": [[10.466, 10.779, 10.475], [9.277, 9.751, 3.089], [3.899, 9.583, 1.996], [4.658, 1.576, 6.216], [6.357, 8.372, 10.565], [10.532, 9.649, 6.01], [7.046, 0.795, 9.024]]}}, "structure_relaxed_by_dft": {"cubic_cell_side_angstrom": 10.877, "positions_angstrom": {"Al": [[4.629, 8.407, 4.893]], "O": [[10.448, 3.153, 7.519], [5.865, 9.591, 4.765], [8.036, 7.291, 6.833], [6.132, 10.169, 9.925], [2.931, 9.51, 8.721], [3.945, 3.126, 7.012], [7.053, 9.845, 7.227], [8.404, 1.502, 7.928], [10.823, 9.934, 4.036], [5.003, 7.28, 9.956], [9.56, 9.293, 7.641], [6.428, 1.016, 5.57], [4.47, 5.263, 2.848], [8.633, 4.102, 10.596], [6.756, 2.287, 10.177], [7.842, 2.527, 1.61], [2.818, 9.141, 0.499], [8.649, 0.028, 10.079], [3.494, 0.193, 6.569], [10.827, 0.945, 8.89], [3.772, 5.186, 5.578], [9.794, 6.09, 0.914], [7.965, 5.406, 2.712], [10.36, 0.712, 6.329], [0.129, 3.758, 1.045], [8.137, 0.472, 3.08], [10.24, 7.758, 5.546], [6.251, 4.508, 4.635], [8.29, 3.096, 4.083], [1.383, 9.535, 6.61], [0.064, 4.839, 9.555], [1.728, 4.634, 7.363], [10.202, 1.968, 2.773], [5.572, 1.247, 7.933], [3.982, 2.065, 4.374], [8.479, 9.889, 5.104], [5.597, 9.116, 1.395], [8.761, 5.451, 5.157], [7.408, 7.237, 0.816], [4.21, 2.985, 1.755], [9.913, 10.037, 1.373], [3.792, 8.472, 6.407], [5.425, 6.944, 4.584], [8.897, 7.903, 2.802], [0.563, 1.189, 0.601], [7.693, 8.186, 9.216], [3.737, 0.534, 2.266], [3.541, 8.735, 3.491], [0.623, 9.217, 9.996], [3.787, 5.242, 0.231], [3.95, 5.424, 8.371], [1.868, 2.373, 2.626], [10.23, 5.782, 7.262], [2.412, 7.123, 9.768], [6.157, 4.402, 0.786]], "Si": [[4.655, 4.503, 1.419], [9.342, 6.565, 6.163], [2.928, 9.606, 7.093], [10.01, 1.598, 7.639], [0.506, 2.342, 1.748], [4.936, 5.46, 4.425], [6.98, 10.342, 5.605], [0.192, 4.588, 7.934], [7.335, 3.372, 0.36], [3.329, 4.637, 7.062], [2.167, 8.729, 9.923], [7.804, 4.643, 4.154], [8.541, 6.645, 1.824], [3.448, 2.046, 2.836], [10.111, 4.712, 0.074], [8.086, 8.636, 7.723], [8.594, 2.016, 2.925], [3.764, 6.201, 9.783]], "Ta": [[10.46, 10.778, 10.451], [9.261, 9.763, 3.073], [3.915, 9.6, 1.943], [4.681, 1.572, 6.211], [6.379, 8.376, 10.568], [10.509, 9.673, 5.982], [7.008, 0.812, 9.056]]}}, "run_times": ["a learned potential's quench at 7 K/ps in LAMMPS, 4 melts to a run, 4 runs (397 to 403 atoms): 2,858 to 3,637 s each on 4 vCPUs (AMD EPYC).", "a learned potential's quench of 6 small cells in LAMMPS (81 atoms): 320 s on 4 vCPUs (AMD EPYC).", "r²SCAN relaxation, 6 runs (80 to 81 atoms): 40 to 104 s each on 16 vCPUs (Intel Xeon).", "r²SCAN single point, 6 runs (80 to 81 atoms): 9 to 24 s each on 16 vCPUs (Intel Xeon).", "HSE06 single point, 6 runs (80 to 81 atoms): 24 to 30 s each on 16 vCPUs (Intel Xeon)."]}